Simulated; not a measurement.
{"material": "I-42m Cu₂CdGeTe₄(001) on Ibam SiSe₂(010)", "family": "junctions of semiconductors and insulators", "design": {"substrate": "SiSe2", "film": "Cu2CdGeTe4", "fit": 1}, "method": "One abrupt interface between two stoichiometric slabs in vacuum, at 0 K, with the film strained to the substrate. Indices are on the axes of each space group's standard setting. Each crystal was relaxed beforehand in r²SCAN+rVV10 in VASP. The learned potential PET-MAD ranked its faces and endings, and with D3 chose the arrangement, and but for magnetic metals and some other magnets set the film's thinning and inner displacements and each slab's far face, which DFT holds as they are. r²SCAN+rVV10 in our DFT code (PAW, 480 eV, dipole correction) relaxed up to 6 Å on each side of the interface, and the same atoms of each slab alone, for up to three pairs of endings. The values are those of the pair with the highest work of separation less the cost of its two cuts, which is the potential's less what the bare slabs gain in DFT. Band edges are those of the unstrained bulk crystals in HSE06, plus any spin–orbit shift from r²SCAN in VASP, lined up by the atoms' potentials in each slab's middle, and followed to the interface along any field there.", "check_against_measurements": {"summary": "The valence offsets were compared with published measurements on 103 pairs, whatever face was measured, and the conduction offsets on 40, many of them derived from measured gaps. They were 0.91 and 0.93 eV off (root mean square). Half of the valence offsets were within 0.38 eV, but 19 missed by over 1 eV, and the worst by 3.9 eV. Sorted afterwards, those with a face that is said to be made neutral by a partly filled plane, or with a warning of a field, did no better than predicting no change, and those with a gap of over 6 eV were about 1.2 eV off. The work and the dipole are unchecked. About a fifth of the library was added after this comparison: most of its magnets, ordered alloys and semimetals, every crystal of over 24 atoms, and those with Pr, Nd or a noble gas.", "properties": {"valence offset": {"bar": "missed, with a mean error in a change of 0.92 eV, against a bar of 0.35 and 1.76 for predicting no change", "least_change_taken_as_resolved": "0.95 eV"}, "conduction offset": {"bar": "missed, with a mean error in a change of 0.70 eV, against a bar of 0.35 and 1.42 for predicting no change", "least_change_taken_as_resolved": "0.95 eV"}}}, "warnings": ["Spin–orbit coupling may close or invert Cu₂CdGeTe₄'s gap, which these edges don't allow for, so they may be out by a few tenths of an eV.", "Nothing tests how far the two crystals would react in time, or whether this interface could be grown. Other faces, endings or oxygen contents can give very different values."], "caution": "Some of these results are doubtful; see the notes after them.", "substrate": {"formula": "SiSe2", "space_group": "Ibam", "lattice_lengths_A": [6.008, 9.642, 5.851], "face": "(010)", "cells_in_the_ending": 1, "outer_planes_before_relaxing": "Se₂, Si₂ at 1.2 Å, Se₂ at 2.4 Å", "on_the_relaxed_bare_face": "each element's outermost atom lies at a depth of 0.0 Å for Se and 1.2 Å for Si", "hse06_gap_eV": 2.66, "r2scan_rvv10_gap_without_spin_orbit_coupling_eV": 2.04, "spin_orbit_coupling_included": true, "bare_ionisation_energy_eV": 6.22, "bare_electron_affinity_eV": 3.56}, "film": {"formula": "Cu2CdGeTe4", "space_group": "I-42m", "lattice_lengths_A": [6.153, 6.153, 11.938], "face": "(001)", "cells_in_the_ending": 1, "outer_planes_before_relaxing": "Cu, Te₂ at 1.3 Å, CdGe at 3.0 Å (the cut goes through a plane of Cu₂, and leaves it partly filled, with Cu)", "on_the_relaxed_bare_face": "each element's outermost atom lies at a depth of 0.0 Å for Cu, 0.0 Å for Te, 1.7 Å for Cd and 1.8 Å for Ge", "note": "The lattice lengths are the unstrained crystal's, and the bare levels the strained film's.", "hse06_gap_eV": 0.53, "r2scan_rvv10_gap_without_spin_orbit_coupling_eV": 0.16, "spin_orbit_coupling_included": true, "bare_ionisation_energy_eV": 4.76, "bare_electron_affinity_eV": 4.23}, "fit": "1 cell of Cu₂CdGeTe₄(001) on 1 of SiSe₂(010), with [100] along [001], in 35.1 Å² and 56 atoms; the film is strained by −2.4% and −4.9% in the plane and +4.9% along its normal", "values": {"valence_offset_eV": 2.1, "conduction_offset_eV": -0.03, "work_of_separation_J_per_m2": 0.39, "shortest_distance_across_A": 2.54, "interface_dipole_eV": 0.65, "alignment": "between types I and II, as the two conduction edges are nearly level"}, "standard_errors": {}, "definitions": {"valence_offset_eV": "The film's valence edge less the substrate's.", "conduction_offset_eV": "The film's conduction edge less the substrate's.", "work_of_separation_J_per_m2": "The energy to part the interface into two relaxed slabs, with the film still strained.", "shortest_distance_across_A": "The shortest distance between an atom of the substrate and one of the film.", "interface_dipole_eV": "How far joining raises the film's levels against the substrate's, from where a common vacuum level puts them."}, "search": ["the learned potential PET-MAD, with D3's dispersion, relaxed 32 placings, and has a work of separation of 0.47 J/m² for this one", "SiSe₂ ends, before relaxing and in one cell of its face, in Se₂, Si₂ at 1.2 Å, Se₂ at 2.4 Å", "Cu₂CdGeTe₄ ends, before relaxing and in one cell of its face, in Cu, Te₂ at 1.3 Å, CdGe at 3.0 Å (the cut goes through a plane of Cu₂, and leaves it partly filled, with Cu)"], "other_endings": [], "bonding": "shortest distance across 2.54 Å (Cu–Se, the film's atom first); contacts within 1.17 times their covalent radii and 0.7 Å of both atoms' shortest: Cu–Se 5.7 per nm² at 2.54 Å, Cu–Si 2.8 per nm² at 2.69 Å", "structure": {"cell_A": [[5.851, 0.0, 0.0], [0.0, 6.008, 0.0], [0.0, 0.0, 56.0]], "symbols": "Se Se Si Si Se Se Se Se Si Si Se Se Se Se Si Si Se Se Se Se Si Si Se Se Cu Te Te Cd Ge Te Te Cu Cu Te Te Cd Ge Te Te Cu Cu Te Te Cd Ge Te Te Cu Cu Te Te Cd Ge Te Te Cu", "substrate_atoms": 24, "positions_from_the_learned_potential_A": [[5.85, 4.27, 7.2], [2.92, 1.77, 7.19], [4.39, 3.01, 8.42], [1.46, 3.01, 8.42], [5.85, 1.74, 9.62], [2.92, 4.28, 9.63], [2.93, 1.28, 12.09], [0.0, 4.73, 12.09], [1.46, 0.0, 13.28], [4.39, 0.0, 13.28], [2.93, 4.73, 14.48], [0.0, 1.28, 14.48], [0.0, 4.29, 16.91], [2.93, 1.72, 16.91], [4.39, 3.0, 18.1], [1.46, 3.0, 18.1], [0.0, 1.72, 19.3], [2.93, 4.29, 19.3], [2.93, 1.3, 21.72], [0.01, 4.71, 21.71], [1.47, 6.0, 22.89], [4.39, 6.0, 22.88], [2.95, 4.66, 24.06], [5.84, 1.34, 24.07], [4.37, 2.98, 48.81], [2.85, 4.83, 48.77], [0.07, 1.15, 48.77], [1.47, 2.99, 47.17], [4.39, 5.99, 47.01], [2.99, 1.44, 45.36], [5.8, 4.54, 45.36], [1.47, 5.99, 43.93], [4.39, 2.99, 43.95], [0.08, 1.57, 42.51], [2.86, 4.41, 42.52], [4.4, 5.99, 40.81], [1.47, 2.98, 40.81], [0.08, 4.4, 39.11], [2.86, 1.57, 39.11], [4.39, 2.99, 37.67], [1.47, 5.99, 37.69], [3.0, 4.57, 36.25], [5.78, 1.4, 36.25], [1.47, 2.98, 34.55], [4.4, 5.99, 34.55], [3.01, 1.4, 32.85], [5.79, 4.57, 32.84], [1.47, 5.99, 31.41], [4.39, 2.99, 31.43], [0.07, 1.55, 30.0], [2.86, 4.42, 30.0], [4.39, 5.99, 28.25], [1.47, 2.99, 28.31], [5.82, 4.25, 26.63], [2.97, 1.74, 26.63], [1.47, 6.0, 25.63]], "relaxed_positions_A": [[5.85, 4.27, 7.2], [2.92, 1.77, 7.19], [4.39, 3.01, 8.42], [1.46, 3.01, 8.42], [5.85, 1.74, 9.62], [2.92, 4.28, 9.63], [2.93, 1.28, 12.09], [0.0, 4.73, 12.09], [1.46, 0.0, 13.28], [4.39, 0.0, 13.28], [2.93, 4.73, 14.48], [0.0, 1.28, 14.48], [0.0, 4.29, 16.91], [2.93, 1.72, 16.91], [4.39, 3.0, 18.1], [1.46, 3.0, 18.1], [0.0, 1.72, 19.3], [2.93, 4.29, 19.3], [2.92, 1.3, 21.73], [0.02, 4.71, 21.73], [1.47, 6.0, 22.93], [4.39, 6.0, 22.89], [2.96, 4.64, 24.07], [5.83, 1.35, 24.07], [4.37, 2.99, 48.78], [2.85, 4.84, 48.74], [0.07, 1.15, 48.74], [1.47, 2.99, 47.14], [4.39, 5.99, 46.98], [2.99, 1.44, 45.33], [5.8, 4.54, 45.33], [1.47, 6.0, 43.9], [4.39, 2.99, 43.93], [0.07, 1.57, 42.49], [2.86, 4.41, 42.49], [4.39, 5.99, 40.78], [1.47, 2.99, 40.78], [0.08, 4.41, 39.08], [2.86, 1.57, 39.08], [4.39, 2.99, 37.64], [1.47, 6.0, 37.67], [3.0, 4.58, 36.23], [5.78, 1.41, 36.23], [1.47, 2.99, 34.52], [4.4, 5.99, 34.52], [3.01, 1.4, 32.82], [5.79, 4.57, 32.82], [1.47, 6.0, 31.38], [4.39, 2.99, 31.4], [0.07, 1.55, 29.98], [2.87, 4.43, 29.98], [4.39, 6.0, 28.23], [1.47, 2.99, 28.31], [5.82, 4.25, 26.6], [2.97, 1.74, 26.6], [1.47, 6.0, 25.61]], "largest_force_eV_per_A": 0.041}, "notes_on_the_results": {"known_limit": "Our DFT code often warns that a k-mesh, which is shifted off Γ, lacks the crystal's symmetry. For 107 bulk crystals with that warning, the HSE06 gaps were within 0.1 eV of VASP's. Its effect on the slabs is untested. ", "warnings": ["Cu₂CdGeTe₄'s bare levels, and so the dipole, are those of its partly filled plane, and may be far from a real surface's. So may the line-up, where the crystals hardly bond.", "Alone, the slab of Cu₂CdGeTe₄ has rearranged, moving an atom of Cu by 1.4 Å. Its bare levels are that slab's, and the work is measured against it."]}, "run_times": ["structure search with the learned potential PET-MAD and D3 (56 atoms): 112 s on 16 vCPUs (AMD EPYC).", "r²SCAN+rVV10 potentials and edges of a bulk crystal in our DFT code, 2 runs (6 to 8 atoms): 6 to 7 s each on 16 vCPUs (AMD EPYC).", "HSE06 band edges of a bulk crystal in our DFT code, 2 runs (6 to 8 atoms): 11 to 37 s each on 16 vCPUs (AMD EPYC).", "r²SCAN+rVV10 relaxation of a slab in our DFT code, 3 runs (24 to 56 atoms): 21 to 273 s each on 16 vCPUs (AMD EPYC, Intel Xeon).", "r²SCAN+rVV10 single point of a slab in our DFT code, 3 runs (24 to 56 atoms): 27 to 115 s each on 16 vCPUs (AMD EPYC, Intel Xeon)."]}